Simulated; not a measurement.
{"series": "The dislocations of AlAs, each in its lowest form found", "what_changes": "the dislocation", "about": "These values are gathered from the members' own records, and the series may have further members that aren't given here. A pair of members is compared in the methods that have both. The methods disagree on it if two put it in opposite orders, each by more than any stated margin, and it's otherwise too close to tell if one is within that margin. Signs are counted likewise. A percentage is null where the mean size is within the margin. Agreement between methods doesn't show that they're right.", "quantities": [{"quantity": "the excess energy in that array, in eV for each Å of line", "methods_and_checks": ["Plane-wave PAW DFT, on periodic arrays of dislocations 1 to 4 nm apart. r²SCAN relaxed the structures, and the other methods are single points. This kind of calculation missed its check against measurements. Only 4 of 11 HSE06 level depths were within a factor of 1.5 (median error 61%), and those of partials in CdTe, ZnSe and GaN, which charge each other in these cells, were 680–850% too deep. r²SCAN matched 9 of 11 imaged forms, no better than guessing, missing AlN's edge and GaN's mixed core. Two spacings in CdTe were 1% and 11% too wide. Energies and bond lengths are unchecked."], "members": [{"member": "30° Shockley partial", "r²SCAN": 0.419, "HSE06": 0.405, "dielectric-dependent r²SCAN hybrid": 0.433}, {"member": "90° Shockley partial", "r²SCAN": 0.624, "HSE06": 0.608, "dielectric-dependent r²SCAN hybrid": 0.642}, {"member": "Frank partial of interstitial type", "note": "In r²SCAN this cell has little or no gap, so its energy and structure may depend on the few k-points along the line, and a hybrid's gap or moments there can be false. A core is split or spread over 7 Å, so its parts lie nearer to the other dislocation than its middle does, and its energy depends on this cell more than a compact one's.", "r²SCAN": 1.039, "HSE06": 1.016, "dielectric-dependent r²SCAN hybrid": 1.073}, {"member": "Frank partial of vacancy type", "note": "A core is split or spread over 7 Å, so its parts lie nearer to the other dislocation than its middle does, and its energy depends on this cell more than a compact one's.", "r²SCAN": 1.066, "HSE06": 1.036, "dielectric-dependent r²SCAN hybrid": 1.096}, {"member": "perfect screw dislocation", "note": "A core is split or spread over 12 Å, so its parts lie nearer to the other dislocation than its middle does, and its energy depends on this cell more than a compact one's. The lowest form here is split into two 30° partials, more widely at one core than at the other, and its energy is their mean. ", "r²SCAN": 0.788, "HSE06": 0.763, "dielectric-dependent r²SCAN hybrid": 0.814}, {"member": "perfect 60° dislocation", "r²SCAN": 1.042, "HSE06": 1.023, "dielectric-dependent r²SCAN hybrid": 1.069}, {"member": "Lomer edge dislocation", "note": "So whatever happens over about 5 Å from a core may owe more to the cell than to a lone dislocation.", "r²SCAN": 1.139, "HSE06": 1.116, "dielectric-dependent r²SCAN hybrid": 1.168}], "agreement": {"margin": 0.005, "all methods": {"on_each_member's_sign": {"agree": 7, "disagree": 0}, "on_each_pair's_order": {"agree": 20, "disagree": 0, "too_close_to_tell": 1}}, "HSE06 against r²SCAN": {"on_each_member's_sign": {"agree": 7, "disagree": 0}, "on_each_pair's_order": {"agree": 20, "disagree": 0, "too_close_to_tell": 1}, "mean_difference": -0.0214, "mean_absolute_difference_as_percent_of_the_mean_size": 2.5, "mean_absolute_difference_in_changes_between_members_as_percent_of_their_mean_size": 2.1}, "dielectric-dependent r²SCAN hybrid against r²SCAN": {"on_each_member's_sign": {"agree": 7, "disagree": 0}, "on_each_pair's_order": {"agree": 20, "disagree": 0, "too_close_to_tell": 1}, "mean_difference": 0.0254, "mean_absolute_difference_as_percent_of_the_mean_size": 2.9, "mean_absolute_difference_in_changes_between_members_as_percent_of_their_mean_size": 2.6}}}, {"quantity": "how far the array's Kohn–Sham gap lies below the crystal's, in eV", "methods_and_checks": ["Plane-wave PAW DFT, on periodic arrays of dislocations 1 to 4 nm apart. r²SCAN relaxed the structures, and the other methods are single points. This kind of calculation missed its check against measurements. Only 4 of 11 HSE06 level depths were within a factor of 1.5 (median error 61%), and those of partials in CdTe, ZnSe and GaN, which charge each other in these cells, were 680–850% too deep. r²SCAN matched 9 of 11 imaged forms, no better than guessing, missing AlN's edge and GaN's mixed core. Two spacings in CdTe were 1% and 11% too wide. Energies and bond lengths are unchecked."], "members": [{"member": "30° Shockley partial", "r²SCAN": 1.09, "HSE06": 0.93, "dielectric-dependent r²SCAN hybrid": 1.1}, {"member": "90° Shockley partial", "r²SCAN": 1.29, "HSE06": 1.17, "dielectric-dependent r²SCAN hybrid": 1.32}, {"member": "Frank partial of interstitial type", "note": "In r²SCAN this cell has little or no gap, so its energy and structure may depend on the few k-points along the line, and a hybrid's gap or moments there can be false. A core is split or spread over 7 Å, so its parts lie nearer to the other dislocation than its middle does, and its energy depends on this cell more than a compact one's.", "r²SCAN": 1.78, "HSE06": 1.83, "dielectric-dependent r²SCAN hybrid": 1.82}, {"member": "Frank partial of vacancy type", "note": "A core is split or spread over 7 Å, so its parts lie nearer to the other dislocation than its middle does, and its energy depends on this cell more than a compact one's.", "r²SCAN": 0.89, "HSE06": 0.76, "dielectric-dependent r²SCAN hybrid": 0.9}, {"member": "perfect screw dislocation", "note": "A core is split or spread over 12 Å, so its parts lie nearer to the other dislocation than its middle does, and its energy depends on this cell more than a compact one's. The lowest form here is split into two 30° partials, more widely at one core than at the other, and its energy is their mean. ", "r²SCAN": 0.91, "HSE06": 0.75, "dielectric-dependent r²SCAN hybrid": 0.91}, {"member": "perfect 60° dislocation", "r²SCAN": 0.86, "HSE06": 0.86, "dielectric-dependent r²SCAN hybrid": 0.91}, {"member": "Lomer edge dislocation", "note": "So whatever happens over about 5 Å from a core may owe more to the cell than to a lone dislocation.", "r²SCAN": 0.9, "HSE06": 0.88, "dielectric-dependent r²SCAN hybrid": 0.94}], "agreement": {"margin": 0.03, "all methods": {"on_each_member's_sign": {"agree": 7, "disagree": 0}, "on_each_pair's_order": {"agree": 15, "disagree": 1, "too_close_to_tell": 5}}, "HSE06 against r²SCAN": {"on_each_member's_sign": {"agree": 7, "disagree": 0}, "on_each_pair's_order": {"agree": 15, "disagree": 1, "too_close_to_tell": 5}, "mean_difference": -0.0771, "mean_absolute_difference_as_percent_of_the_mean_size": 8.3, "mean_absolute_difference_in_changes_between_members_as_percent_of_their_mean_size": 28.3}, "dielectric-dependent r²SCAN hybrid against r²SCAN": {"on_each_member's_sign": {"agree": 7, "disagree": 0}, "on_each_pair's_order": {"agree": 15, "disagree": 0, "too_close_to_tell": 6}, "mean_difference": 0.0257, "mean_absolute_difference_as_percent_of_the_mean_size": 2.3, "mean_absolute_difference_in_changes_between_members_as_percent_of_their_mean_size": 6.4}}}]}